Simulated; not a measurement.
{"formula": "CaOsO4", "space_group": "Cmcm", "property": "magnetic ground state among collinear orders", "method": {"name": "r²SCAN", "program": "dft", "known_error": "On oxides and halides that come out as metals without a U in our tests, it told rightly whether a magnet has a net moment or is an antiferromagnet in 25 of 44, and gave moments to 32 of 38 that have no magnetic order. Its competing phases and elements may have used any of our builds. Put on one zero, their energies agreed within 0.13 meV per atom in nine of ten, but about one magnetic run in fifty ended in another state."}, "notes": ["The values leave out spin–orbit coupling."], "caution": "Some of these results are doubtful; see the notes after them.", "values": {"magnetic_order": "none", "kind_of_order_is_decided_in_this_method": true, "net_moment_μB_per_formula_unit": 0.0, "list_of_orders": [{"order": "parallel spins (0.2 μB on Os)", "energy_meV_per_magnetic_atom": -16.7}, {"order": "spins opposed in all of the Os–Os pairs at 3.75 Å (0.3 μB on Os)", "energy_meV_per_magnetic_atom": -3.9}, {"order": "spins opposed in all of the Os–Os pairs at 3.75 Å (0.2 μB on Os)", "energy_meV_per_magnetic_atom": -1.8}, {"order": "no moments", "energy_meV_per_magnetic_atom": 0}]}, "structure": {"cell": {"a": 3.759, "b": 15.236, "c": 5.436}, "sites": [["Ca", "4c", 0, 0.3043, 0.25], ["Os", "4c", 0, 0.085, 0.25], ["O", "4a", 0, 0, 0], ["O", "4c", 0, 0.5863, 0.25], ["O", "8f", 0, 0.1749, 0.0098]], "relaxed_in": "r²SCAN", "starting_structure": "a guess, made by putting other elements into another crystal's structure, and relaxing or resizing it with learned potentials"}, "ground_state": {"method": "r²SCAN", "program": "dft", "energy_above_hull_meV_per_atom": 0}, "notes_on_the_results": {"notes": ["By their coarse meshes of k-points, the list's energies can be several meV off.", "The crystal's relaxation began in space group P2_1/c with 24 atoms in the primitive cell, and ended within 0.03 Å of the higher symmetry of space group Cmcm.", "This is the lowest state found from 13 collinear starts. The list's distances and energies, per Os, are from rougher runs with fewer k-points, on the structure relaxed from parallel spins. The differences below zero are too small for those runs to tell, and the lowest had no final run."]}}